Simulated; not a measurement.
{"material": "Pm-3m RuAl(100) on R3c ZnSnO₃(11-20)", "family": "metals on semiconductors and insulators", "design": {"substrate": "ZnSnO3", "film": "RuAl", "fit": 1}, "method": "One abrupt interface between two stoichiometric slabs in vacuum, at 0 K, with the film strained to the substrate. Indices are on the axes of each space group's standard setting. Each crystal was relaxed beforehand in r²SCAN+rVV10 in VASP. The learned potential PET-MAD ranked its faces and endings, and with D3 chose the arrangement, and but for magnetic metals and some other magnets set the film's thinning and inner displacements and each slab's far face, which DFT holds as they are. r²SCAN+rVV10 in our DFT code (PAW, 480 eV, dipole correction) relaxed up to 6 Å on each side of the interface, and the same atoms of each slab alone, for up to three pairs of endings. The values are those of the pair with the highest work of separation less the cost of its two cuts, which is the potential's less what the bare slabs gain in DFT. Band edges are those of the unstrained bulk crystals in HSE06, plus any spin–orbit shift from r²SCAN in VASP, lined up by the atoms' potentials in each slab's middle, and followed to the interface along any field there.", "check_against_measurements": {"summary": "The barriers were compared with published measurements on 249 pairs, whatever face was measured and with a pair's two barriers related by its measured gap, and were 0.45 eV off for electrons and 0.53 for holes (root mean square), with the largest misses on wide gaps. Their differences between two substrates under one metal beat predicting none, though for electrons only narrowly without the gaps of over 5 eV, but those between two metals on one substrate didn't: they were 0.44 eV off against 0.38, though 70% of those measured at 0.2 eV or more had the right sign. The works were compared with those of 62 pairs, mostly from liquid drops on ceramics or glass and then raised by 28% (the median by which the solid metals' calculated surface energies exceed their liquids' measured surface tensions), and were 0.76 J/m² too high on average, most of all on nitrides, SiC and diamond, and their differences were worse than predicting none (1.04 against 0.54 J/m²). The dipole is unchecked. Where two metals' barriers were calculated to differ by 0.65 eV or more, the measured difference was typically a third of that, so a ranking of metals is the calculation's, and may not hold in real contacts. The 25 electron barriers that were calculated at 0.6 eV or less, with 1.5 eV or more for holes, were 0.5 eV too low on average. About a fifth of the library was added after this comparison: most of its magnets, ordered alloys and semimetals, every crystal of over 24 atoms, and those with Pr, Nd or a noble gas. Eleven electron barriers with those metals, seven of them Cr's, were then 0.77 eV off, or 0.43 without Cr on BN, which was 2.2 eV too low. Three more were stopped unfinished.", "properties": {"electron barrier": {"bar": "missed, with an error in a change of substrate of 0.63 eV, against a bar of 0.40 and 1.31 for predicting no change", "least_change_taken_as_resolved": "0.65 eV"}, "hole barrier": {"bar": "missed, with an error in a change of substrate of 0.80 eV, against a bar of 0.40 and 1.71 for predicting no change", "least_change_taken_as_resolved": "0.8 eV"}}, "failed": {"a barrier's change between two metals on one substrate": "an error of 0.44 eV, against a bar of 0.40 and 0.38 for predicting no change", "work of separation": "an error in a change of 1.04 J/m², against a bar of 0.45 and 0.54 for predicting no change"}}, "known_limit": "Against measurements of liquid metals on crystals with a gap, this method's works of separation did worse than predicting no change. They are those of ideal, clean faces, and can be many times the measured ones, above all on diamond, SiC and nitrides. Our DFT code often warns that a k-mesh, which is shifted off Γ, lacks the crystal's symmetry. For 107 bulk crystals with that warning, the HSE06 gaps were within 0.1 eV of VASP's. Its effect on the slabs is untested.", "warnings": ["Nothing tests how far the two crystals would react in time, or whether this interface could be grown. Other faces, endings or oxygen contents can give very different values."], "caution": "Some of these results are doubtful; see the notes after them.", "substrate": {"formula": "ZnSnO3", "space_group": "R3c", "lattice_lengths_A": [5.268, 5.268, 13.991], "face": "(11-20)", "cells_in_the_ending": 1, "outer_planes_before_relaxing": "O₃, Zn₂Sn₂ at 1.0 Å, O₃ at 1.9 Å, O₃ at 2.8 Å", "on_the_relaxed_bare_face": "each element's outermost atom lies at a depth of 0.0 Å for O, 0.9 Å for Zn and 1.1 Å for Sn", "hse06_gap_eV": 3.15, "r2scan_rvv10_gap_without_spin_orbit_coupling_eV": 1.97, "spin_orbit_coupling_included": true, "bare_ionisation_energy_eV": 8.79, "bare_electron_affinity_eV": 5.64}, "film": {"formula": "RuAl", "space_group": "Pm-3m", "lattice_lengths_A": [2.979, 2.979, 2.979], "face": "(100)", "cells_in_the_ending": 1, "outer_planes_before_relaxing": "Ru, Al at 1.5 Å, Ru at 3.0 Å", "on_the_relaxed_bare_face": "each element's outermost atom lies at a depth of 0.0 Å for Ru and 1.3 Å for Al", "note": "The lattice lengths are the unstrained crystal's, and the bare levels the strained film's.", "bare_work_function_eV": 4.33}, "fit": "9 cells of RuAl(100) on 2 of ZnSnO₃(11-20), with [010] along [1-100], in 85.1 Å² and 212 atoms; the film is strained by +4.4% and +2.1% in the plane and −2.5% along its normal", "values": {"electron_barrier_eV": 0.22, "hole_barrier_eV": 2.93, "work_of_separation_J_per_m2": 2.82, "shortest_distance_across_A": 1.96, "interface_dipole_eV": -1.53}, "standard_errors": {"electron_barrier_eV": 0.2, "hole_barrier_eV": 0.2, "interface_dipole_eV": 0.2}, "definitions": {"electron_barrier_eV": "The substrate's conduction edge less the Fermi level.", "hole_barrier_eV": "The Fermi level less the substrate's valence edge.", "work_of_separation_J_per_m2": "The energy to part the interface into two relaxed slabs, with the film still strained.", "shortest_distance_across_A": "The shortest distance between an atom of the substrate and one of the film.", "interface_dipole_eV": "How far joining raises the film's levels against the substrate's, from where a common vacuum level puts them.", "standard_errors": "Rough allowances for tied endings, a field in a slab, charge in r²SCAN's bands or a semimetal's gap on the k-mesh. They aren't statistical, and leave out the method's own error."}, "search": ["the learned potential PET-MAD, with D3's dispersion, relaxed 32 placings of 2 pairs of endings, and has a work of separation of 2.82 J/m² for this one", "ZnSnO₃ ends, before relaxing and in one cell of its face, in O₃, Zn₂Sn₂ at 1.0 Å, O₃ at 1.9 Å, O₃ at 2.8 Å", "RuAl ends, before relaxing and in one cell of its face, in Ru, Al at 1.5 Å, Ru at 3.0 Å"], "other_endings": ["in the same DFT with RuAl ending in Al, Ru at 1.5 Å, Al at 3.0 Å, which ranks 0.31 J/m² behind: electron barrier 0.00 eV, hole barrier 3.15 eV, dipole −2.18 eV and work of separation 2.60 J/m², with a bare work function of 3.46 eV for RuAl and Al–O nearest across (its joined cell's furthest atom, of O, moved 1.55 Å; less sure, for charge in r²SCAN's own bands, a negative barrier and a rearranged joined cell)"], "bonding": "shortest distance across 1.96 Å (Ru–O, the film's atom first); contacts within 1.17 times their covalent radii and 0.7 Å of both atoms' shortest: Ru–O 12.9 per nm² at 1.96–2.10 Å, Ru–Sn 3.5 per nm² at 2.62–2.87 Å, Ru–Zn 1.2 per nm² at 2.78 Å", "structure": {"cell_A": [[-4.984, 7.642, 0.0], [-6.152, -7.642, 0.0], [0.0, 0.0, 43.2]], "symbols": "O O O Zn Zn Sn Sn O O O O O O Zn Zn Sn Sn O O O O O O Zn Zn Sn Sn O O O O O O Zn Zn Sn Sn O O O O O O Zn Zn Sn Sn O O O O O O Zn Zn Sn Sn O O O O O O Zn Zn Sn Sn O O O O O O Zn Zn Sn Sn O O O O O O Zn Zn Sn Sn O O O O O O Zn Zn Sn Sn O O O O O O Zn Zn Sn Sn O O O O O O Zn Zn Sn Sn O O O O O O Zn Zn Sn Sn O O O O O O Zn Zn Sn Sn O O O Al Ru Al Ru Al Ru Al Ru Al Ru Al Ru Al Ru Al Ru Al Ru Al Ru Al Ru Al Ru Al Ru Al Ru Al Ru Al Ru Al Ru Al Ru Al Ru Al Ru Al Ru Al Ru Al Ru Al Ru Al Ru Al Ru Al Ru Al Ru Al Ru Al Ru Al Ru Al Ru Al Ru Al Ru Al Ru Al Ru", "substrate_atoms": 140, "positions_from_the_learned_potential_A": [[-7.38, -2.75, 7.02], [-4.9, 2.05, 7.33], [-9.09, -0.21, 7.4], [-5.47, 0.1, 8.04], [-6.3, -3.98, 7.9], [-3.16, 1.66, 8.23], [-8.8, -2.08, 8.15], [-2.99, 3.58, 8.85], [-4.6, 5.89, 8.83], [-1.39, 0.98, 9.02], [-4.17, 0.93, 9.84], [-7.96, -1.76, 9.96], [-6.45, -4.09, 9.95], [-8.61, -3.8, 10.75], [-8.31, -0.02, 10.8], [-6.05, -2.17, 10.67], [-6.39, -5.97, 10.74], [-6.19, -0.27, 11.47], [-2.11, 2.05, 11.57], [-3.89, 4.78, 11.76], [-7.26, -2.86, 12.33], [-4.9, 2.05, 12.53], [-8.96, -0.26, 12.62], [-5.57, -0.0, 13.37], [-5.86, -3.82, 13.37], [-3.02, 1.66, 13.37], [-8.88, -2.16, 13.37], [-3.1, 3.56, 14.12], [-4.61, 5.88, 14.21], [-1.4, 0.96, 14.41], [-4.19, 0.96, 14.97], [-7.98, -1.77, 15.16], [-6.47, -4.08, 15.25], [-2.49, 3.82, 16.0], [-8.35, -0.0, 16.0], [-6.09, -2.16, 16.0], [-6.38, -5.98, 16.0], [-6.17, -0.26, 16.76], [-2.12, 2.05, 16.85], [-3.9, 4.78, 17.04], [-7.26, -2.86, 17.6], [-4.9, 2.05, 17.79], [-8.96, -0.26, 17.88], [-5.57, -0.0, 18.64], [-5.86, -3.82, 18.64], [-3.02, 1.66, 18.64], [-8.88, -2.16, 18.64], [-3.1, 3.56, 19.39], [-4.61, 5.88, 19.48], [-1.41, 0.96, 19.69], [-4.19, 0.95, 20.23], [-8.0, -1.79, 20.46], [-6.45, -4.07, 20.5], [-2.54, 3.86, 21.27], [-8.39, -0.03, 21.31], [-6.1, -2.18, 21.26], [-6.37, -5.96, 21.25], [-6.28, -0.25, 21.91], [-2.07, 2.13, 22.13], [-3.84, 4.85, 22.4], [-7.19, -2.84, 22.94], [-4.85, 1.98, 22.93], [-9.08, -0.31, 23.24], [-5.22, 0.1, 23.45], [-5.85, -3.8, 24.03], [-2.79, 1.77, 23.99], [-8.8, -2.29, 24.09], [-4.44, 4.15, 24.94], [-1.22, -1.35, 24.9], [-0.84, 1.15, 24.79], [-6.79, 4.9, 7.02], [-5.48, -5.59, 7.33], [-3.52, -0.21, 7.4], [-11.04, 0.1, 8.04], [-5.72, 3.66, 7.9], [-8.73, 1.66, 8.23], [-3.23, -2.08, 8.15], [-3.58, -4.06, 8.85], [-5.18, -1.75, 8.83], [-6.96, 0.98, 9.02], [-9.74, 0.93, 9.84], [-2.39, -1.76, 9.96], [-5.87, 3.55, 9.95], [-8.02, 3.84, 10.75], [-2.74, -0.02, 10.8], [-5.47, 5.47, 10.67], [-5.81, 1.67, 10.74], [-0.62, -0.27, 11.47], [-7.68, 2.05, 11.57], [-4.48, -2.86, 11.76], [-6.68, 4.78, 12.33], [-5.48, -5.59, 12.53], [-3.39, -0.26, 12.62], [-0.0, -0.0, 13.37], [-5.28, 3.82, 13.37], [-8.58, 1.66, 13.37], [-3.31, -2.16, 13.37], [-3.68, -4.08, 14.12], [-5.19, -1.77, 14.21], [-6.97, 0.96, 14.41], [-9.76, 0.96, 14.97], [-2.41, -1.77, 15.16], [-5.88, 3.56, 15.25], [-3.08, -3.82, 16.0], [-2.78, -0.0, 16.0], [-5.51, 5.48, 16.0], [-5.8, 1.66, 16.0], [-0.61, -0.26, 16.76], [-7.68, 2.05, 16.85], [-4.48, -2.86, 17.04], [-6.68, 4.78, 17.6], [-5.48, -5.59, 17.79], [-3.39, -0.26, 17.88], [-0.0, -0.0, 18.64], [-5.28, 3.82, 18.64], [-8.58, 1.66, 18.64], [-3.31, -2.16, 18.64], [-3.68, -4.08, 19.39], [-5.19, -1.77, 19.48], [-6.98, 0.96, 19.63], [-9.74, 0.94, 20.24], [-2.4, -1.78, 20.44], [-5.85, 3.57, 20.5], [-3.21, -3.77, 21.36], [-2.75, 0.01, 21.22], [-5.48, 5.45, 21.28], [-5.86, 1.69, 21.17], [-0.6, -0.27, 21.98], [-7.71, 2.05, 22.16], [-4.48, -2.59, 22.41], [-6.75, 4.72, 22.82], [-5.42, -5.41, 22.92], [-3.23, -0.13, 23.17], [-4.91, 7.37, 23.79], [-5.82, 3.36, 23.84], [-8.73, 1.64, 23.96], [-3.13, -2.02, 24.06], [-3.85, -3.95, 24.53], [-5.83, -0.48, 25.09], [-6.95, 2.12, 24.96], [-6.73, -1.14, 36.18], [-6.26, 0.98, 34.99], [-6.72, -1.14, 33.42], [-6.25, 0.98, 32.03], [-6.72, -1.14, 30.58], [-6.24, 0.95, 29.06], [-6.87, -1.27, 27.68], [-6.26, 0.9, 26.44], [-3.18, 4.8, 36.18], [-8.86, -0.72, 34.99], [-3.18, 4.8, 33.42], [-8.86, -0.71, 32.03], [-3.17, 4.8, 30.59], [-8.86, -0.71, 29.16], [-9.27, -2.78, 27.74], [-8.91, -0.66, 26.23], [-5.79, 3.11, 36.18], [-5.31, 5.23, 34.99], [-5.78, 3.11, 33.42], [-5.31, 5.23, 32.03], [-5.79, 3.1, 30.58], [-5.3, 5.25, 29.12], [-5.75, 3.14, 27.78], [-5.3, 5.24, 26.38], [-5.07, -3.69, 36.18], [-4.6, -1.57, 34.99], [-5.06, -3.69, 33.42], [-4.59, -1.56, 32.03], [-5.06, -3.67, 30.58], [-4.61, -1.57, 29.09], [-5.13, -3.69, 27.61], [-4.62, -1.49, 26.26], [-1.52, 2.26, 36.18], [-7.2, -3.27, 34.99], [-1.52, 2.26, 33.42], [-7.2, -3.26, 32.03], [-1.52, 2.24, 30.59], [-7.19, -3.28, 29.15], [-1.53, 2.31, 27.7], [-7.29, -3.31, 26.2], [-4.12, 0.56, 36.18], [-3.65, 2.68, 34.99], [-4.12, 0.56, 33.42], [-3.65, 2.68, 32.03], [-4.11, 0.55, 30.56], [-3.65, 2.68, 29.13], [-3.99, 0.6, 27.64], [-3.64, 2.83, 26.25], [-8.39, 1.41, 36.18], [-7.92, 3.53, 34.99], [-8.39, 1.41, 33.42], [-7.91, 3.53, 32.03], [-8.39, 1.41, 30.59], [-7.94, 3.52, 29.13], [-8.48, 1.38, 27.73], [-7.9, 3.38, 26.33], [-4.84, 7.35, 36.18], [-5.54, -5.81, 34.99], [-4.84, 7.35, 33.42], [-5.53, -5.81, 32.03], [-4.84, 7.37, 30.59], [-5.54, -5.78, 29.12], [-10.91, -0.23, 27.72], [-5.61, -5.83, 26.13], [-2.46, -1.99, 36.18], [-1.99, 0.13, 34.99], [-2.46, -1.99, 33.42], [-1.99, 0.13, 32.03], [-2.47, -1.98, 30.57], [-1.96, 0.13, 29.1], [-2.5, -2.05, 27.72], [-1.82, 0.09, 26.25]], "relaxed_positions_A": [[-7.38, -2.75, 7.02], [-4.9, 2.05, 7.33], [-9.09, -0.21, 7.4], [-5.47, 0.1, 8.04], [-6.3, -3.98, 7.9], [-3.16, 1.66, 8.23], [-8.8, -2.08, 8.15], [-2.99, 3.58, 8.85], [-4.6, 5.89, 8.83], [-1.39, 0.98, 9.02], [-4.17, 0.93, 9.84], [-7.96, -1.76, 9.96], [-6.45, -4.09, 9.95], [-8.61, -3.8, 10.75], [-8.31, -0.02, 10.8], [-6.05, -2.17, 10.67], [-6.39, -5.97, 10.74], [-6.19, -0.27, 11.47], [-2.11, 2.05, 11.57], [-3.89, 4.78, 11.76], [-7.26, -2.86, 12.33], [-4.9, 2.05, 12.53], [-8.96, -0.26, 12.62], [-5.57, -0.0, 13.37], [-5.86, -3.82, 13.37], [-3.02, 1.66, 13.37], [-8.88, -2.16, 13.37], [-3.1, 3.56, 14.12], [-4.61, 5.88, 14.21], [-1.4, 0.96, 14.41], [-4.19, 0.96, 14.97], [-7.98, -1.77, 15.16], [-6.47, -4.08, 15.25], [-2.49, 3.82, 16.0], [-8.35, -0.0, 16.0], [-6.09, -2.16, 16.0], [-6.38, -5.98, 16.0], [-6.17, -0.26, 16.76], [-2.12, 2.05, 16.85], [-3.9, 4.78, 17.04], [-7.26, -2.86, 17.6], [-4.9, 2.05, 17.79], [-8.96, -0.26, 17.88], [-5.57, -0.0, 18.64], [-5.86, -3.82, 18.64], [-3.02, 1.66, 18.64], [-8.88, -2.16, 18.64], [-3.1, 3.56, 19.39], [-4.61, 5.88, 19.48], [-1.41, 0.96, 19.68], [-4.2, 0.95, 20.22], [-8.0, -1.78, 20.44], [-6.46, -4.07, 20.49], [-2.55, 3.86, 21.29], [-8.4, -0.03, 21.29], [-6.11, -2.17, 21.26], [-6.38, -5.95, 21.24], [-6.28, -0.24, 21.92], [-2.07, 2.11, 22.12], [-3.84, 4.87, 22.4], [-7.23, -2.86, 22.92], [-4.84, 1.96, 22.92], [-9.07, -0.29, 23.17], [-5.2, 0.09, 23.47], [-5.76, -3.71, 23.95], [-2.74, 1.72, 23.98], [-8.79, -2.24, 24.1], [-4.37, 4.06, 24.93], [-1.13, -1.42, 24.9], [-0.82, 1.13, 24.84], [-6.79, 4.9, 7.02], [-5.48, -5.59, 7.33], [-3.52, -0.21, 7.4], [-11.04, 0.1, 8.04], [-5.72, 3.66, 7.9], [-8.73, 1.66, 8.23], [-3.23, -2.08, 8.15], [-3.58, -4.06, 8.85], [-5.18, -1.75, 8.83], [-6.96, 0.98, 9.02], [-9.74, 0.93, 9.84], [-2.39, -1.76, 9.96], [-5.87, 3.55, 9.95], [-8.02, 3.84, 10.75], [-2.74, -0.02, 10.8], [-5.47, 5.47, 10.67], [-5.81, 1.67, 10.74], [-0.62, -0.27, 11.47], [-7.68, 2.05, 11.57], [-4.48, -2.86, 11.76], [-6.68, 4.78, 12.33], [-5.48, -5.59, 12.53], [-3.39, -0.26, 12.62], [-0.0, -0.0, 13.37], [-5.28, 3.82, 13.37], [-8.58, 1.66, 13.37], [-3.31, -2.16, 13.37], [-3.68, -4.08, 14.12], [-5.19, -1.77, 14.21], [-6.97, 0.96, 14.41], [-9.76, 0.96, 14.97], [-2.41, -1.77, 15.16], [-5.88, 3.56, 15.25], [-3.08, -3.82, 16.0], [-2.78, -0.0, 16.0], [-5.51, 5.48, 16.0], [-5.8, 1.66, 16.0], [-0.61, -0.26, 16.76], [-7.68, 2.05, 16.85], [-4.48, -2.86, 17.04], [-6.68, 4.78, 17.6], [-5.48, -5.59, 17.79], [-3.39, -0.26, 17.88], [-0.0, -0.0, 18.64], [-5.28, 3.82, 18.64], [-8.58, 1.66, 18.64], [-3.31, -2.16, 18.64], [-3.68, -4.08, 19.39], [-5.19, -1.77, 19.48], [-6.98, 0.97, 19.62], [-9.75, 0.95, 20.23], [-2.4, -1.78, 20.43], [-5.83, 3.57, 20.5], [-3.22, -3.76, 21.38], [-2.76, 0.0, 21.22], [-5.48, 5.44, 21.29], [-5.86, 1.69, 21.17], [-0.61, -0.27, 21.97], [-7.71, 2.07, 22.14], [-4.51, -2.61, 22.41], [-6.75, 4.71, 22.82], [-5.44, -5.4, 22.92], [-3.22, -0.17, 23.17], [-4.89, 7.37, 23.78], [-5.81, 3.34, 23.85], [-8.73, 1.63, 23.93], [-3.06, -2.0, 24.13], [-3.82, -3.95, 24.54], [-5.81, -0.64, 25.06], [-6.9, 2.0, 24.92], [-6.73, -1.31, 36.23], [-6.26, 0.81, 35.05], [-6.73, -1.31, 33.48], [-6.26, 0.81, 32.08], [-6.69, -1.31, 30.64], [-6.19, 0.78, 29.13], [-6.86, -1.35, 27.81], [-6.29, 0.72, 26.38], [-3.18, 4.64, 36.23], [-8.86, -0.89, 35.05], [-3.18, 4.64, 33.48], [-8.86, -0.88, 32.08], [-3.18, 4.61, 30.64], [-8.87, -0.87, 29.25], [-9.29, -2.91, 27.81], [-8.97, -0.69, 26.33], [-5.79, 2.94, 36.23], [-5.32, 5.06, 35.05], [-5.78, 2.94, 33.48], [-5.31, 5.06, 32.08], [-5.79, 2.92, 30.64], [-5.33, 5.05, 29.2], [-5.75, 2.97, 27.78], [-5.26, 5.1, 26.36], [-5.07, -3.86, 36.23], [-4.6, -1.74, 35.05], [-5.07, -3.86, 33.48], [-4.59, -1.73, 32.08], [-5.05, -3.84, 30.62], [-4.6, -1.73, 29.08], [-5.12, -3.98, 27.64], [-4.74, -1.81, 26.29], [-1.52, 2.09, 36.23], [-7.2, -3.43, 35.05], [-1.52, 2.09, 33.48], [-7.2, -3.43, 32.08], [-1.54, 2.07, 30.62], [-7.19, -3.45, 29.19], [-1.53, 2.17, 27.72], [-7.24, -3.31, 26.27], [-4.13, 0.39, 36.23], [-3.65, 2.51, 35.05], [-4.12, 0.39, 33.48], [-3.65, 2.51, 32.08], [-4.1, 0.38, 30.61], [-3.65, 2.52, 29.15], [-4.01, 0.46, 27.6], [-3.59, 2.74, 26.24], [-8.39, 1.24, 36.23], [-7.92, 3.36, 35.05], [-8.39, 1.24, 33.48], [-7.92, 3.36, 32.08], [-8.36, 1.27, 30.65], [-7.91, 3.36, 29.17], [-8.35, 1.25, 27.87], [-7.89, 3.2, 26.34], [-4.84, 7.18, 36.23], [-5.54, -5.98, 35.05], [-4.84, 7.18, 33.48], [-5.54, -5.98, 32.08], [-4.89, 7.19, 30.65], [-5.55, -5.98, 29.16], [-10.99, -0.51, 27.88], [-5.5, -6.3, 26.23], [-2.47, -2.16, 36.23], [-1.99, -0.04, 35.05], [-2.46, -2.16, 33.48], [-1.99, -0.03, 32.08], [-2.49, -2.15, 30.62], [-2.02, -0.05, 29.13], [-2.5, -2.23, 27.69], [-1.79, -0.02, 26.3]], "largest_force_eV_per_A": 0.044}, "notes_on_the_results": {"warnings": ["The Fermi level has reached r²SCAN's own conduction band, whose carriers hold it back, so the barriers are less sure. The edges are read just behind the relaxed atoms.", "The joined cell has rearranged, moving an atom of O in ZnSnO₃ by 1.6 Å, and another search could end elsewhere.", "The crystals have begun to react or mix, and the values include that. These atoms have lost at least half of their shortest bonds to their own crystal, and are bonded to the other: 1 O of ZnSnO₃ (from Sn to Ru)."]}, "run_times": ["structure search with the learned potential PET-MAD and D3 (212 atoms): 609 s on 16 vCPUs (AMD EPYC).", "r²SCAN+rVV10 potentials and edges of a bulk crystal in our DFT code (10 atoms): 10 s on 16 vCPUs (AMD EPYC).", "HSE06 band edges of a bulk crystal in our DFT code (10 atoms): 19 s on 16 vCPUs (AMD EPYC).", "r²SCAN+rVV10 relaxation of a slab in our DFT code, 5 runs (72 to 212 atoms): 71 to 1,826 s each on 16 vCPUs (AMD EPYC).", "r²SCAN+rVV10 single point of a slab in our DFT code, 2 runs (212 atoms): 260 to 293 s each on 60 vCPUs (AMD EPYC).", "r²SCAN+rVV10 single point of a slab in our DFT code, 3 runs (72 to 140 atoms): 47 to 200 s each on 16 vCPUs (AMD EPYC, Intel Xeon)."]}